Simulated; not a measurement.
{"formula": "Na7Ga2P5", "space_group": "P2_1/m", "property": "orbital make-up of the electronic states", "method": {"name": "r²SCAN, with Löwdin's projections of the states", "program": "our DFT code", "known_error": "In our tests on 61 crystals, our DFT code and VASP agreed within 0.05 eV on a centre and 1 point on a share nine times in ten, but another choice of orbitals often changes a share by 10 to 60% of itself, and typically moves a centre by 0.1 eV, or by 0.3 for an early metal's d and 0.7 for a metal's p."}, "notes": ["Our DFT code projects the states on free atoms' orbitals, made orthogonal by Löwdin's method, and our own script averages over energy, so counts and shares are approximate.", "A shell's centre is the mean energy of the middle 80% of its filled states, over all its element's atoms, and its marks are the means around their 10% and 90% points. Its count includes its share of the bonds, so a formally empty shell has one too.", "Energies are from the valence-band top, and states are counted down to −17 eV. A shell may have gaps between its marks, so its centre is a mean and needn't be a level. Weight in a distant band can pull a mark far out, and the centre too.", "The shares of the highest filled and the lowest empty state are means over any states that are degenerate with them. Those within 0.3 eV can differ, since a flatter band nearby can outweigh that state.", "The remaining notes are on the crystal's structure and ground state.", "The gap in r²SCAN is typically 20 to 30% too narrow, by our tests."], "caution": "Some of these results are doubtful; see the notes after them.", "values": {"filled_shells": {"Ga 4s": {"electrons_per_atom": 1.0, "centre_eV": -7.27, "lower_mark_eV": -11.5, "upper_mark_eV": -4.3}, "Ga 4p": {"electrons_per_atom": 2.0, "centre_eV": null, "lower_mark_eV": null, "upper_mark_eV": -1.7}, "P 3p": {"electrons_per_atom": 4.2, "centre_eV": -2.32, "lower_mark_eV": -5.1, "upper_mark_eV": -0.7}}, "shares_within_0.3_eV_of_the_valence_band_top_percent": {"P 3p": 91, "Ga 4p": 1, "the rest": 8}, "shares_within_0.3_eV_of_the_conduction_band_bottom_percent": {"P 3p": 24, "Ga 4s": 23, "Ga 4p": 10, "the rest": 43}, "shares_of_the_highest_filled_state_percent": {"P 3p": 95, "the rest": 5}, "shares_of_the_lowest_empty_state_percent": {"P 3p": 27, "Ga 4p": 15, "Ga 4s": 12, "the rest": 47}}, "structure": {"cell": {"a": 7.017, "b": 12.292, "c": 7.437, "beta": 118.03}, "sites": [["Na", "2e", 0.0661, 0.25, 0.2593], ["Na", "2e", 0.2536, 0.25, 0.8467], ["Na", "2e", 0.6167, 0.25, 0.4072], ["Na", "4f", 0.3076, 0.5783, 0.8847], ["Na", "4f", 0.3922, 0.075, 0.5832], ["Ga", "4f", 0.0864, 0.5869, 0.1699], ["P", "2e", 0.7103, 0.25, 0.8307], ["P", "4f", 0.027, 0.5878, 0.4668], ["P", "4f", 0.2672, 0.0759, 0.1436]], "relaxed_in": "r²SCAN", "starting_structure": "a guess, made by putting other elements into another crystal's structure, and relaxing or resizing it with learned potentials"}, "ground_state": {"method": "r²SCAN", "program": "our DFT code", "energy_above_hull_meV_per_atom": 0, "magnetic_order": "none"}, "notes_on_the_results": {"notes": ["Part of Ga 4p lies far down, among the s bands, which pull its lower mark down to −10.4 eV, and can pull its centre too, which comes out at −5.05 eV, so neither is given as a value.", "The rest of the states lies in shells that aren't named, such as most elements' outer s, or in no orbital, as between the atoms. At the conduction-band bottom it is so large that the named shells are a poor description. Most metals' empty p shells aren't projected on, so their neighbours' counts and shares take in part of that weight."]}, "run_times": {"this_property": ["Our DFT code, r²SCAN single point with density of states (28 atoms, 48 k-points, 405-point k-mesh for the density of states): 35 s on 16 vCPUs (AMD EPYC)."]}}